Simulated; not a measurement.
{"formula": "RbSi3As3", "space_group": "Pbam", "property": "band gap", "method": {"name": "HSE06, without phonons or spin–orbit coupling, but for the values that name the coupling", "program": "dft", "known_error": "In our tests on 150 semiconductors to which it gave 1 to 4 eV, HSE06 missed the measured gap by 0.3 eV on average, and was up to about 1 eV too narrow in ionic ones."}, "notes": ["HSE06's band edges were sought on its k-mesh, at points where the ground state's bands lie at or near their edges, and where its own levels pointed to a narrower gap. So a place that symmetry doesn't fix is usually taken from those bands, and is only rough.", "Coordinates of k are in the reciprocal axes of the conventional cell."], "structure": {"cell": {"a": 10.028, "b": 19.713, "c": 3.683}, "sites": [["Rb", "4g", 0.2048, 0.1939, 0], ["Si", "4g", 0.1123, 0.9854, 0], ["Si", "4g", 0.1738, 0.871, 0], ["Si", "4h", 0.0921, 0.4642, 0.5], ["As", "4g", 0.0859, 0.3877, 0], ["As", "4h", 0.0991, 0.8092, 0.5], ["As", "4h", 0.219, 0.0391, 0.5]], "relaxed_in": "r²SCAN+rVV10", "starting_structure": "a guess, made by putting other elements into another crystal's structure, and relaxing or resizing it with learned potentials"}, "values": {"band_gap_eV": 1.95, "gap_type": "indirect", "valence_top_at": "near k = (0.42, 0.08, 0.06)", "conduction_bottom_at": "near k = (0.17, 0, 0)", "least_direct_gap_eV": 1.99, "least_direct_gap_at": "Γ", "band_gap_with_spin_orbit_eV": 1.95}, "ground_state": {"method": "r²SCAN+rVV10", "program": "dft", "energy_above_hull_meV_per_atom": 0, "band_gap_eV": 1.59, "magnetic_order": "none"}, "notes_on_the_results": {"notes": ["At their nearest, the two edges' k-points lie 0.20 Å⁻¹ apart.", "Spin–orbit coupling doesn't change the gap in r²SCAN on this structure, and so is taken not to change HSE06's."]}, "run_times": {"this_property": ["HSE06 single point with band energies (28 atoms, 18 k-points, bands at 10 k-points): 87 s on 32 vCPUs (Intel Xeon).", "r²SCAN single point (28 atoms, 12 k-points): 25 s on 4 vCPUs (Intel Xeon).", "r²SCAN single point (28 atoms, 72 k-points): 30 s on 16 vCPUs (Intel Xeon).", "r²SCAN single point with band energies, 3 runs (28 atoms, 12 k-points): from 25 s (bands at 43 k-points) to 25 s (bands at 15 k-points) on 16 vCPUs (Intel Xeon), summing to 75 s.", "r²SCAN+SOC single point with band energies (28 atoms, 12 k-points, with a search for the band edges over many further k-points): 52 s on 16 vCPUs (Intel Xeon).", "Together these used 90 vCPU-minutes.", "Of these, the runs added for a study of the band edges with spin–orbit coupling (methods run: r²SCAN, r²SCAN+SOC) used 44 vCPU-minutes.", "A calculation may also rest on runs that weren't added for it."]}}